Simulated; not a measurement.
{"formula": "Bi2HgF12", "space_group": "P-1", "property": "effective masses", "method": {"name": "r²SCAN+rVV10 without spin–orbit coupling or phonons, as the bare bands' conductivity masses, averaged over each edge's carriers at 300 K", "program": "The DFT code and BoltzTraP2 26.3.1", "known_error": "We have no test on bands as narrow as its holes', whose masses depend strongly on the functional, and whose real carriers often hop as small polarons, while in our tests the electrons' masses of 12 semiconductors were 8% off HSE06's."}, "notes": ["A carrier's mass is the harmonic mean over directions.", "The distance to the next band is the least at one k-point, among the states within 0.1 eV of the edge.", "Spin–orbit coupling on its heavy atoms can change the masses markedly.", "The remaining notes are on the crystal's structure and ground state.", "The gap of a halide in r²SCAN+rVV10 is typically 25 to 35% too narrow, by our tests.", "With spin–orbit coupling a gap in r²SCAN+rVV10 is usually too narrow, so it needn't be nearer the real one than the gap without."], "values": {"electron_mass_mₑ": 0.69, "electron_masses_by_direction_mₑ": {"at 17° from the normal to the ac plane": 0.65, "at 11° from a": 0.7, "at 5° from the normal to the ab plane": 0.71}, "electron_mass_within_layers_mₑ": 0.68, "electron_density_of_states_mass_mₑ": 0.67, "effective_density_of_conduction_states_at_300_K_per_cm3": 1.4e+19, "conduction_bottom_at": "Γ", "distance_to_the_next_conduction_band_eV": 1.05, "hole_mass_mₑ": 14, "hole_masses_by_direction_mₑ": {"at 11° from [110]": 6.5, "at 18° from the normal to the ab plane": 30, "at 24° from [1−10]": 38}, "hole_mass_within_layers_mₑ": 11, "hole_density_of_states_mass_mₑ": 15, "effective_density_of_valence_states_at_300_K_per_cm3": 1.4e+21, "valence_top_at": "Γ", "distance_to_the_next_valence_band_eV": 0.09}, "structure": {"cell": {"a": 5.04, "b": 5.603, "c": 8.808, "alpha": 102.97, "beta": 92.12, "gamma": 114.78}, "sites": [["Bi", "2i", 0.236, 0.4717, 0.7168], ["Hg", "1a", 0, 0, 0], ["F", "2i", 0.1856, 0.7322, 0.6139], ["F", "2i", 0.1853, 0.7627, 0.2815], ["F", "2i", 0.2284, 0.7207, 0.927], ["F", "2i", 0.3158, 0.2591, 0.8612], ["F", "2i", 0.3047, 0.243, 0.5332], ["F", "2i", 0.3182, 0.2913, 0.2248]], "relaxed_in": "r²SCAN+rVV10", "starting_structure": "a guess, made by putting other elements into another crystal's structure, and relaxing or resizing it with learned potentials"}, "ground_state": {"method": "r²SCAN+rVV10", "program": "dft", "energy_above_hull_meV_per_atom": 0, "magnetic_order": "none"}, "run_times": {"this_property": ["r²SCAN+rVV10 single point with band energies, 5 runs (15 atoms, 48 k-points): from 5 s (bands at 130 k-points) to 25 s (bands at 320 k-points) on 16 vCPUs, summing to 67 s.", "r²SCAN+rVV10 single point with band energies (15 atoms, 48 k-points, bands at 1 k-point): 14 s on 4 vCPUs (Intel Xeon).", "BoltzTraP2, band interpolation and Boltzmann transport (15 atoms, 3 bands, 539 irreducible k-points): 12 s on 4 vCPUs (AMD EPYC).", "Together these used 20 vCPU-minutes."]}}